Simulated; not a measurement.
{"property": "migration barrier, by several methods", "host": "SiGe", "host_structure": "ordered zinc-blende", "defect": "interstitial Mg", "charge": 2, "unpaired_electrons": 0, "definition": "The highest point of the lowest path that was found on which the guest can travel without end in at least one direction, counted from the defect's lowest form (a form is a relaxed local minimum), at a fixed charge and spin. As for diffusion in equilibrium, the path needn't pass through that form, though a guest that starts there has to get out of it first. The guest may take a host atom's site while that atom stays beside it (within 3.3 Å for the lowest form, unless the path has a lower one, and about 4.7 Å on the way, or 0.3 Å more in the larger cell). It leaves out the energy to form the defect, and any trapping at others. That path is r²SCAN's, for travel in all three dimensions. Only this charge was tried. It needn't be the stable one at a given Fermi level.", "in_every_method": "The structures are r²SCAN's, in fixed supercells on the host's r²SCAN lattice, and the other methods' values are at those. A method shares the doubts of those that it builds on. There is no zero-point, thermal or spin–orbit term, and the two functionals have no added dispersion term. The values are for supercells with no spin polarisation, and a state with opposite moments on two parts of the defect can be lower. A charged cell has a uniform background, and no correction, which would nearly cancel in a barrier.", "check_against_measurements": "The measured barriers were of guests and vacancies, mostly in silicon, all under 2.1 eV, and none of a halogen. RPA+ and CCSD(T) came no nearer than r²SCAN. The search can miss a lower form or path, which no later method would mend, and a measured barrier can include trapping or be along a harder direction.", "methods": [{"method": "r²SCAN", "program": "dft", "how": "Plane-wave PAW DFT, on the host's r²SCAN lattice, with the supercell fixed and all atoms free. Forms were relaxed from many starts and joined by climbing-image elastic bands, in r²SCAN at 420 eV, in 64 sites with 2×2×2 k-points. The search then went on from its low forms and hops in 216 sites with one mean-value k-point. In all it took 41 relaxations and 11 bands in r²SCAN. r²SCAN's barrier is from single points on the deciding structures, at 520 eV with 2×2×2 k-points. Those runs were made earlier, and aren't among the times below.", "known_error": "It missed 20 measured barriers in covalent semiconductors by 0.11 eV on average (at worst 0.75 too low).", "barrier_eV": 0.94}, {"method": "HSE06", "program": "dft", "how": "r²SCAN's value, plus the change from r²SCAN to HSE06 in self-consistent single points, in 64 sites at 520 eV with 2×2×2 k-points.", "known_error": "It missed 20 measured barriers in covalent semiconductors by 0.14 eV on average (at worst 0.76 too low).", "barrier_eV": 0.94}, {"method": "RPA+ on r²SCAN's orbitals", "program": "dft", "how": "r²SCAN's value, plus the change from r²SCAN to exact exchange with random-phase correlation and a local short-range correction, evaluated once on r²SCAN's orbitals. That is for the whole cell of 64 sites at 500 eV, without the cores' correlation, at the one k-point (½, ½, 0).", "known_error": "It missed 19 measured barriers in covalent semiconductors by 0.11 eV on average (at worst 0.78 too low). Another k-point moved its change by up to 0.24 eV in a test with a small gap, and by 0.03 or less in four others.", "barrier_eV": 0.92, "each_run_with_its_scf": ["15.7 minutes on 32 vCPUs, with 18 GiB", "16.3 minutes on 32 vCPUs, with 18 GiB"]}, {"method": "RPA+ on HSE06's orbitals", "program": "dft", "how": "HSE06's value, plus the change from HSE06 to exact exchange with random-phase correlation and a local short-range correction, evaluated once on HSE06's orbitals. That is for the whole cell of 64 sites at 500 eV, without the cores' correlation, at the one k-point (½, ½, 0).", "known_error": "It missed 20 measured barriers in covalent semiconductors by 0.11 eV on average (at worst 0.77 too low). Other k-points moved its change by up to 0.05 eV in five hops in Si and Ge.", "barrier_eV": 0.93, "each_run_with_its_scf": ["18.3 minutes on 32 vCPUs, with 23 GiB", "19.9 minutes on 32 vCPUs, with 24 GiB"]}, {"method": "CCSD(T) embedded in RPA+", "program": "dft", "how": "The value in RPA+ on HSE06's orbitals, plus the change when coupled cluster with singles, doubles and perturbative triples replaces it for a region around the defect, in the same cell and at the same k-point. It keeps about 8 to 11 virtual natural orbitals for each occupied one, with an MP2 correction for more. The rest of the crystal stays in RPA+.", "known_error": "It missed 20 measured barriers in covalent semiconductors by 0.11 eV on average (at worst 0.73 too low). A larger region or more virtual orbitals moved it by up to 0.03 eV in five simple closed-shell hops.", "why_null": "It wasn't run, since a region of whole shells, with all the nearest neighbours of the atoms that change, would have over about 48 occupied orbitals, the limit that was set for these machines' memory.", "barrier_eV": null}], "structures": {"about": "r²SCAN's places in the smaller cell, in Å, of the atoms near the change, at the minimum and then at the saddle, where like atoms are paired by nearness. The saddle needn't lie beside the minimum, so the arrows needn't show a single hop, and an atom's periodic image may be nearer to the guest than the place that is shown.", "unit_cell_ang": [[5.545, 0.0, 0.0], [0.0, 5.545, 0.0], [0.0, 0.0, 5.545]], "supercell_ang": [[0.0, 0.0, 11.09], [11.09, 0.0, 0.0], [0.0, 11.09, 0.0]], "atoms": ["Mg 0.00 0.00 0.00 → 0.69 0.69 0.70", "Si 0.00 0.00 2.83 → -0.07 -0.08 2.94", "Si 2.83 0.00 -0.01 → 2.94 -0.08 -0.07", "Si 0.00 2.83 0.00 → -0.07 2.93 -0.07", "Ge 1.47 -1.47 1.46 → 1.46 -1.56 1.46", "Ge -1.47 1.47 1.47 → -1.56 1.45 1.46", "Ge 1.47 1.47 -1.47 → 1.46 1.45 -1.56", "Ge -1.46 -1.47 -1.47 → -1.36 -1.36 -1.36", "Si -2.83 0.00 0.00 → -2.80 0.00 0.00", "Si 0.00 0.00 -2.83 → 0.00 0.00 -2.80", "Si 0.00 -2.83 0.00 → 0.00 -2.81 0.00"]}, "run_times": ["r²SCAN single point, in the DFT code, 2 runs (65 atoms): 22 to 24 s each on 16 vCPUs (AMD EPYC).", "HSE06 single point, in the DFT code, 2 runs (65 atoms): 117 s each on 16 vCPUs (AMD EPYC).", "RPA+ single point on r²SCAN's orbitals, in the DFT code, 2 runs (65 atoms): 944 to 981 s each on 32 vCPUs (AMD EPYC).", "RPA+ single point on HSE06's orbitals, in the DFT code, 2 runs (65 atoms): 1,102 to 1,193 s each on 32 vCPUs (AMD EPYC)."]}